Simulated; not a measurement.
{"property": "local vibrational modes of a defect", "host": "polar orthorhombic HfO₂", "formula": "HfO2", "defect": "Sr on a site of Hf paired with an interstitial H", "symbol": "Sr_Hf–H_i", "charge": "-1", "space_group_of_the_host": "Pca2_1", "series": ["Local modes of an interstitial H paired with another defect, in polar orthorhombic HfO₂", "Local modes of Sr_Hf–H_i in polar orthorhombic HfO₂, by charge", "Local modes of Sr_Hf–H_i(-1) across hosts"], "method": "Every value is calculated by DFT, and not measured, in the plane-wave PAW program VASP 6.6.1, and is in the meta-GGA r²SCAN unless it's under another method's name. The cell has 96 sites, on the lattice of r²SCAN in our DFT code, with one mean-value k-point, a cutoff of 500 eV and the PAW files H_GW, Hf_sv_GW, O_GW_new and Sr_sv_GW. Its charge has a uniform background, and its forces no correction for that. Each run began with a rough one in PBEsol, from neutral atoms, whose mismatch in charge can set off a BRMIX warning there. The form and spin that it starts from were the lowest at this charge in HSE06, in a search of many sites, shapes and spins in our DFT code, on an earlier build, in which this charge is stable for some Fermi levels. That leaves out states whose carrier spreads into the host's bands. Such a search misses a lower form in about 4% of cases. r²SCAN relaxed that start, and moved the light atom (H#1) by ±0.02 Å along three axes. The other force constants began as the perfect supercell's in r²SCAN, with guessed springs for new bonds. Those that a local mode needs were then calculated, by further moves along it, until at least 95% of it lay along calculated moves. That analysis is by our own code. To compare methods, the screened hybrid HSE06 and the GGAs PBEsol and RPBE were each set to relax the defect in that cell, and to move it there along the highest of those modes, up to three (only the highest of a degenerate set), allowing for a small change in their shape. All keep that one lattice. Each method's own would change its values. A stretch's anharmonic levels solve Schrödinger's equation on r²SCAN's curve along that mode alone. That leaves out its coupling to bends, rotation and the neighbours' own motion, which matters most for H between two atoms or in a strong hydrogen bond. There is no dispersion term, spin–orbit coupling, temperature or zero-point expansion of the lattice.", "lab_check": "For modes of H, r²SCAN passed a check against 43 measured lines, mostly stretches, in Si, Ge, III–V and II–VI compounds and oxides. Taking the anharmonic fundamental where one is given, it was 3.3% off on average and 12% at worst, and its changes between defects in one host were 15% off, with the right sign in all 61 that were over 3%. Ten of those stretches have only a harmonic value, which was 5% too high on average. With the same anharmonic shifts, HSE06 was about 4% off (mostly too high), PBEsol 6% (mostly too low) and RPBE 3%. Over both H and heavier atoms, 45 isotope shifts were 4.6% off. Most of the measured lines were read in abstracts, reviews and tables, and no mode in a gap of the host's bands was among them.", "known_error": "In 95 defects in oxides, nitrides and other crystals with wide gaps, a cell of about twice this size changed local modes by 0.5% on average and 2.6% at most, but for one that relaxed otherwise. A 2×2×2 k-mesh changed those of about 120 defects by 0.2% on average and 3% at most. Harder PAW files at 950 eV changed 115 defects' modes by 0.5% on average and 7% at most. Moving every atom changed three defects' by at most 0.2%. A mode near a band's edge can count as local in one cell and not in another, and one can be missed if it's weakly localised, above all in a gap, or if it lies mostly on a displaced neighbour. Under 1,000 cm⁻¹ HSE06's values, which come from its forces, are now and then rough. ", "definitions": "A local mode here lies outside the perfect crystal's phonon bands (over 1% above their top, or in a gap and 2.5% clear of them), and has at least 30% of its kinetic energy on the light atoms and their neighbours. The defect's other atoms may have modes of their own, which are given apart, and only where they were calculated and lie over 2% above the bands. The point group is that of the atoms within about 3 Å of the defect, to 0.05 Å. Modes that it makes degenerate are given as one, at their mean, since the cell's shape and its k-points can split them, and can lower the point group too. Wavenumbers are harmonic unless they're called anharmonic, and are for each element's commonest isotope. Whether a mode shows in infrared absorption or Raman scattering isn't calculated. A light atom's force constants and own wavenumbers are with every other atom held, along its three principal axes, and aren't lines of a spectrum. Its quartiles are those of the wavenumbers among which its kinetic energy along that axis is shared once all atoms move. Inside the host's bands these are rough, since they rest mostly on the perfect crystal's force constants, and are no sharp lines. A small v is a vacancy.", "notes": ["In the search r²SCAN preferred a somewhat different structure, so in r²SCAN this one may be metastable."], "structure_in_r²SCAN": {"shape": "One Sr lies on a 7-fold site of Hf, with 7 O at 2.24 to 2.50 Å and 1 H at 2.41 Å. One H lies between the sites, with 1 O at 0.97 Å. Those two atoms are 2.41 Å apart.", "point_group": "C1", "atoms_Å": {"H#1": "0.000 0.000 0.000", "O#2": "-0.770 0.581 -0.114", "Sr#3": "-0.234 -0.349 -2.371", "Hf#4": "0.125 2.453 0.285", "O#5": "1.220 -1.429 -0.891"}, "largest_force_left_eV/Å": 0.008}, "electrons_in_r²SCAN": {"net_spin_μB": 0, "least_gap_within_one_spin_at_the_k_point_eV": 4.92, "energies_of_other_net_spins_above_it_unrelaxed_eV": {"2 μB": 5.01}}, "top_of_the_host's_phonon_bands_in_r²SCAN": "786 cm⁻¹, from the force constants of a perfect cell of 144 sites. Those lack the long-range field of the longest longitudinal optical waves, which may lie higher, or in a gap. Without that field a gap among the optical bands can also close, and a mode in it then isn't listed.", "local_modes": [{"r²SCAN_wavenumber_cm⁻¹": 3586, "degeneracy": 1, "lies": "356% above the host's phonon bands", "motion": "It mainly stretches O#2–H#1.", "shares_of_its_kinetic_energy": {"H#1": 0.94, "O#2": 0.06}, "moves_for_a_longest_of_1": {"H#1": "0.79 -0.60 0.13", "O#2": "-0.05 0.04 -0.01"}, "changes_of_bonds_with_those_moves": {"H#1–O#2": 1.06, "H#1–Sr#3": 0.12, "H#1–Hf#4": 0.54}, "isotopes_in_r²SCAN": [{"change": "D in place of H at H#1", "wavenumber_cm⁻¹": 2609, "shift_cm⁻¹": -977.1, "ratio_of_H's_to_D's": 1.375}, {"change": "¹⁸O in place of ¹⁶O at O#2", "wavenumber_cm⁻¹": 3574, "shift_cm⁻¹": -11.4}], "anharmonic_in_r²SCAN": {"fundamental_cm⁻¹": 3390, "change_from_the_harmonic_%": -5.5, "first_overtone_cm⁻¹": 6572, "fundamental_with_D_cm⁻¹": 2506, "ratio_of_H's_to_D's": 1.352, "change_in_O#2–H#1_in_Å_and_energy_in_eV": ["-0.253 2.934", "-0.127 0.499", "0.000 0.000", "0.127 0.267", "0.253 0.806", "0.380 1.381", "0.507 1.892"]}, "by_method_cm⁻¹": {"r²SCAN": 3586, "HSE06": 3664, "PBEsol": 3383, "RPBE": 3486}, "methods'_range_as_%_of_their_mean": 8.0}, {"r²SCAN_wavenumber_cm⁻¹": 971, "degeneracy": 1, "lies": "24% above the host's phonon bands", "motion": "H#1 moves across its bond to O#2: a bend, or wag.", "shares_of_its_kinetic_energy": {"H#1": 0.9, "O#2": 0.07}, "moves_for_a_longest_of_1": {"H#1": "-0.57 -0.79 -0.21", "O#2": "0.04 0.05 0.01"}, "changes_of_bonds_with_those_moves": {"H#1–Sr#3": -0.38, "H#1–Hf#4": 0.84}, "isotopes_in_r²SCAN": [{"change": "D in place of H at H#1", "no_value": "It then mixes with other modes, or no longer counts as local."}, {"change": "¹⁸O in place of ¹⁶O at O#2", "wavenumber_cm⁻¹": 968, "shift_cm⁻¹": -3.6}], "by_method_cm⁻¹": {"r²SCAN": 971, "HSE06": 982, "PBEsol": 928, "RPBE": 953}, "methods'_range_as_%_of_their_mean": 5.6}, {"r²SCAN_wavenumber_cm⁻¹": 826, "degeneracy": 1, "lies": "5% above the host's phonon bands, but so near them that the longest longitudinal optical waves, which the cell lacks, may reach it", "motion": "H#1 moves across its bond to O#2: a bend, or wag.", "shares_of_its_kinetic_energy": {"H#1": 0.83, "O#2": 0.03}, "moves_for_a_longest_of_1": {"H#1": "-0.20 -0.09 0.98", "O#2": "0.03 0.00 -0.04"}, "changes_of_bonds_with_those_moves": {"H#1–Sr#3": 0.93}, "isotopes_in_r²SCAN": [{"change": "D in place of H at H#1", "no_value": "It then mixes with other modes, or no longer counts as local."}], "by_method_cm⁻¹": {"r²SCAN": 826, "HSE06": 833, "PBEsol": 811, "RPBE": 802}, "methods'_range_as_%_of_their_mean": 3.8}], "light_atoms_in_r²SCAN": [{"atom": "H#1", "neighbours_Å": {"O#2": 0.971, "Sr#3": 2.408, "Hf#4": 2.473}, "nearest_N_O_or_F_that_it_faces": "O#5, at 2.08 Å from it and 2.93 Å from O#2, with an angle of 146° at the H", "principal_axes": [{"axis": "-0.79 0.60 -0.13", "force_constant_eV/Å²": 44.9, "own_wavenumber_cm⁻¹": 3483, "quartiles_cm⁻¹": [3590, 3590, 3590]}, {"axis": "0.57 0.79 0.22", "force_constant_eV/Å²": 3.28, "own_wavenumber_cm⁻¹": 941, "quartiles_cm⁻¹": [970, 970, 970]}, {"axis": "-0.24 -0.10 0.97", "force_constant_eV/Å²": 2.34, "own_wavenumber_cm⁻¹": 795, "quartiles_cm⁻¹": [830, 830, 830]}], "harmonic_zero_point_energy_saved_by_D_meV": 92}], "bonds_by_method_Å": {"H#1–O#2": {"r²SCAN": 0.971, "HSE06": 0.967, "PBEsol": 0.989, "RPBE": 0.978}, "H#1···O#5": {"r²SCAN": 2.079, "HSE06": 2.091, "PBEsol": 2.035, "RPBE": 2.035}}, "host_crystal": {"primitive_cell_Å": ["0.0000 5.0301 0.0000", "0.0000 0.0000 5.0588", "5.2461 0.0000 0.0000"], "supercell_matrices": {"96 sites": [[0, 0, 2], [1, 2, 0], [-2, 0, 1]]}}, "run_times": ["r²SCAN relaxation, force constants and local modes, in VASP, in the small cell (97 atoms): 2,424 s on 16 vCPUs (AMD EPYC).", "HSE06 relaxation and displacements, in VASP, in the small cell (97 atoms): 4,196 s on 32 vCPUs (Intel Xeon).", "PBEsol relaxation and displacements, in VASP, in the small cell (97 atoms): 1,265 s on 16 vCPUs (AMD EPYC).", "RPBE relaxation and displacements, in VASP, in the small cell (97 atoms): 1,473 s on 16 vCPUs (Intel Xeon).", "r²SCAN single point at another spin, in VASP, in the small cell (97 atoms): 340 s on 32 vCPUs (AMD EPYC)."]}